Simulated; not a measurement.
{"series": "Mo clusters on Ru(0001), with a quarter layer of O in hcp hollows (2×2)", "what_changes": "the number of atoms", "about": "These values are gathered from the members' own records, and the series may have further members that aren't given here. A pair of members is compared in the methods that have both. The methods disagree on it if two put it in opposite orders, each by more than any stated margin, and it's otherwise too close to tell if one is within that margin. Signs are counted likewise. A percentage is null where the mean size is within the margin. Agreement between methods doesn't show that they're right.", "quantities": [{"quantity": "binding of the last atom, against a lone adatom, in eV", "methods_and_checks": ["Slab DFT in our DFT code, on the lowest flat and heaped clusters that a search with learned potentials and DFT found. Each semilocal method relaxed those, and any hybrid's or VASP's values are single points. A positive binding is a gain. One that breaks or much stretches a bond of the slab counts as reacted, and is used only where no other was found, or where most clusters react. A cluster is heaped if an atom sits on top of others, or stands over 1.2 Å above one and clearly further from the slab, so an upright one counts. Any other is called flat, and can be tilted, puckered or even three-dimensional. Either may be a saddle. This method missed our own marks against measurements. In r²SCAN+rVV10, dimers' binding on metals had a median error of 47% (0.09 eV; always guessing the measured median gives 34%), too strong in 6 of 14, with the right sign in 10 of 11 changes over 0.1 eV. Lone atoms' binding, nearly all on metals, had a median error of 26% (0.53 eV; always guessing the measured median gives 15%), too strong in 21 of 26, with the right sign in 48 of 62 changes over 0.1 eV. Whether the flat cluster of six is the lower gave the observed wetting in 50 of 59 pairs, and wrongly said 'wets' in 9 and 'does not wet' in 0, while guessing that metals alone are wetted gets 50. No nitride, silica or passivated face was among these. The search can miss a form's lowest cluster, and the slab, its mesh or a sheet's cell can be too small. A search of twice the effort from another seed, on 25 random pairs whose surface mostly stays intact, ended over 0.1 eV lower for 8 of 129 structures and as much higher for 1 (by at most 1.2 eV, or 11% of that one's binding against free atoms). It found 6 forms that the first hadn't, and missed 3. With a denser mesh (and a metal one layer thicker) or a wider sheet, the binding per atom of 12 clusters of four against free atoms moved by at most 0.09 eV (2%). Heaped less flat moved by at most 0.11 eV (10% of its mean size), but for one case whose new search missed the lowest heap, by 2.0 eV."], "members": [{"member": "2 atoms", "note": "A reacted structure lies 3.6 eV lower in r²SCAN+rVV10. Its own record lists doubts.", "r²SCAN+rVV10": 0.9, "RPBE": 1.0, "PBEsol": 0.95}, {"member": "3 atoms", "note": "A reacted structure lies 4.9 eV lower in r²SCAN+rVV10. Its own record lists doubts.", "r²SCAN+rVV10": 1.14, "RPBE": 1.14, "PBEsol": 1.23}, {"member": "4 atoms", "note": "A reacted structure lies 5.6 eV lower in r²SCAN+rVV10. Its own record lists doubts.", "r²SCAN+rVV10": 1.06, "PBEsol": 0.97}, {"member": "5 atoms", "note": "A reacted structure lies 6.7 eV lower in r²SCAN+rVV10. Its own record lists doubts.", "r²SCAN+rVV10": 1.07, "PBEsol": 1.28}, {"member": "6 atoms", "note": "A reacted structure lies 8.6 eV lower in r²SCAN+rVV10. Its own record lists doubts.", "r²SCAN+rVV10": 0.71}], "agreement": {"margin": 0.05, "all methods": {"on_each_member's_sign": {"agree": 4, "disagree": 0}, "on_each_pair's_order": {"agree": 3, "disagree": 0, "too_close_to_tell": 3}}, "PBEsol against r²SCAN+rVV10": {"on_each_member's_sign": {"agree": 4, "disagree": 0}, "on_each_pair's_order": {"agree": 3, "disagree": 0, "too_close_to_tell": 3}, "mean_difference": 0.065, "mean_absolute_difference_as_percent_of_the_mean_size": 10.6, "mean_absolute_difference_in_changes_between_members_as_percent_of_their_mean_size": 128.8}, "RPBE against r²SCAN+rVV10": {"on_each_member's_sign": {"agree": 2, "disagree": 0}, "on_each_pair's_order": {"agree": 1, "disagree": 0}, "mean_difference": 0.05, "mean_absolute_difference_as_percent_of_the_mean_size": 4.9, "mean_absolute_difference_in_changes_between_members_as_percent_of_their_mean_size": 41.7}}}, {"quantity": "energy per atom over the bulk metal, in eV", "methods_and_checks": ["Slab DFT in our DFT code, on the lowest flat and heaped clusters that a search with learned potentials and DFT found. Each semilocal method relaxed those, and any hybrid's or VASP's values are single points. A positive binding is a gain. One that breaks or much stretches a bond of the slab counts as reacted, and is used only where no other was found, or where most clusters react. A cluster is heaped if an atom sits on top of others, or stands over 1.2 Å above one and clearly further from the slab, so an upright one counts. Any other is called flat, and can be tilted, puckered or even three-dimensional. Either may be a saddle. This method missed our own marks against measurements. In r²SCAN+rVV10, dimers' binding on metals had a median error of 47% (0.09 eV; always guessing the measured median gives 34%), too strong in 6 of 14, with the right sign in 10 of 11 changes over 0.1 eV. Lone atoms' binding, nearly all on metals, had a median error of 26% (0.53 eV; always guessing the measured median gives 15%), too strong in 21 of 26, with the right sign in 48 of 62 changes over 0.1 eV. Whether the flat cluster of six is the lower gave the observed wetting in 50 of 59 pairs, and wrongly said 'wets' in 9 and 'does not wet' in 0, while guessing that metals alone are wetted gets 50. No nitride, silica or passivated face was among these. The search can miss a form's lowest cluster, and the slab, its mesh or a sheet's cell can be too small. A search of twice the effort from another seed, on 25 random pairs whose surface mostly stays intact, ended over 0.1 eV lower for 8 of 129 structures and as much higher for 1 (by at most 1.2 eV, or 11% of that one's binding against free atoms). It found 6 forms that the first hadn't, and missed 3. With a denser mesh (and a metal one layer thicker) or a wider sheet, the binding per atom of 12 clusters of four against free atoms moved by at most 0.09 eV (2%). Heaped less flat moved by at most 0.11 eV (10% of its mean size), but for one case whose new search missed the lowest heap, by 2.0 eV."], "members": [{"member": "2 atoms", "note": "A reacted structure lies 3.6 eV lower in r²SCAN+rVV10. Its own record lists doubts.", "r²SCAN+rVV10": 1.83, "RPBE": 1.76, "PBEsol": 1.86}, {"member": "3 atoms", "note": "A reacted structure lies 4.9 eV lower in r²SCAN+rVV10. Its own record lists doubts.", "r²SCAN+rVV10": 1.6, "RPBE": 1.54, "PBEsol": 1.61}, {"member": "4 atoms", "note": "A reacted structure lies 5.6 eV lower in r²SCAN+rVV10. Its own record lists doubts.", "r²SCAN+rVV10": 1.51, "PBEsol": 1.55}, {"member": "5 atoms", "note": "A reacted structure lies 6.7 eV lower in r²SCAN+rVV10. Its own record lists doubts.", "r²SCAN+rVV10": 1.45, "PBEsol": 1.45}, {"member": "6 atoms", "note": "A reacted structure lies 8.6 eV lower in r²SCAN+rVV10. Its own record lists doubts.", "r²SCAN+rVV10": 1.47}], "agreement": {"margin": 0.04, "all methods": {"on_each_member's_sign": {"agree": 4, "disagree": 0}, "on_each_pair's_order": {"agree": 6, "disagree": 0}}, "PBEsol against r²SCAN+rVV10": {"on_each_member's_sign": {"agree": 4, "disagree": 0}, "on_each_pair's_order": {"agree": 6, "disagree": 0}, "mean_difference": 0.02, "mean_absolute_difference_as_percent_of_the_mean_size": 1.3, "mean_absolute_difference_in_changes_between_members_as_percent_of_their_mean_size": 11.4}, "RPBE against r²SCAN+rVV10": {"on_each_member's_sign": {"agree": 2, "disagree": 0}, "on_each_pair's_order": {"agree": 1, "disagree": 0}, "mean_difference": -0.065, "mean_absolute_difference_as_percent_of_the_mean_size": 3.8, "mean_absolute_difference_in_changes_between_members_as_percent_of_their_mean_size": 4.3}}}, {"quantity": "heaped less flat, for the whole cluster (positive if flat is lower), in eV", "methods_and_checks": ["Slab DFT in our DFT code, on the lowest flat and heaped clusters that a search with learned potentials and DFT found. Each semilocal method relaxed those, and any hybrid's or VASP's values are single points. A positive binding is a gain. One that breaks or much stretches a bond of the slab counts as reacted, and is used only where no other was found, or where most clusters react. A cluster is heaped if an atom sits on top of others, or stands over 1.2 Å above one and clearly further from the slab, so an upright one counts. Any other is called flat, and can be tilted, puckered or even three-dimensional. Either may be a saddle. This method missed our own marks against measurements. In r²SCAN+rVV10, dimers' binding on metals had a median error of 47% (0.09 eV; always guessing the measured median gives 34%), too strong in 6 of 14, with the right sign in 10 of 11 changes over 0.1 eV. Lone atoms' binding, nearly all on metals, had a median error of 26% (0.53 eV; always guessing the measured median gives 15%), too strong in 21 of 26, with the right sign in 48 of 62 changes over 0.1 eV. Whether the flat cluster of six is the lower gave the observed wetting in 50 of 59 pairs, and wrongly said 'wets' in 9 and 'does not wet' in 0, while guessing that metals alone are wetted gets 50. No nitride, silica or passivated face was among these. The search can miss a form's lowest cluster, and the slab, its mesh or a sheet's cell can be too small. A search of twice the effort from another seed, on 25 random pairs whose surface mostly stays intact, ended over 0.1 eV lower for 8 of 129 structures and as much higher for 1 (by at most 1.2 eV, or 11% of that one's binding against free atoms). It found 6 forms that the first hadn't, and missed 3. With a denser mesh (and a metal one layer thicker) or a wider sheet, the binding per atom of 12 clusters of four against free atoms moved by at most 0.09 eV (2%). Heaped less flat moved by at most 0.11 eV (10% of its mean size), but for one case whose new search missed the lowest heap, by 2.0 eV."], "members": [{"member": "4 atoms", "note": "A reacted structure lies 5.6 eV lower in r²SCAN+rVV10. Its own record lists doubts.", "r²SCAN+rVV10": 0.79, "PBEsol": 0.66}, {"member": "5 atoms", "note": "A reacted structure lies 6.7 eV lower in r²SCAN+rVV10. Its own record lists doubts.", "r²SCAN+rVV10": -1.13, "PBEsol": -1.0}, {"member": "6 atoms", "note": "A reacted structure lies 8.6 eV lower in r²SCAN+rVV10. Its own record lists doubts.", "r²SCAN+rVV10": 0.77}], "agreement": {"margin": 0.05, "PBEsol against r²SCAN+rVV10": {"on_each_member's_sign": {"agree": 2, "disagree": 0}, "on_each_pair's_order": {"agree": 1, "disagree": 0}, "mean_difference": 0.0, "mean_absolute_difference_as_percent_of_the_mean_size": 13.5, "mean_absolute_difference_in_changes_between_members_as_percent_of_their_mean_size": 13.5}}}]}